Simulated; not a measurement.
{"title": "Diffusion of Be through TiSi₂, as an interstitial", "series": ["Be in silicides, between the sites", "Guests in TiSi₂, between the sites"], "method": "Plane-wave PAW DFT in our DFT code, in a neutral periodic cell of the ideal crystal, of fixed size, at 0 K, with no zero-point energy or spin–orbit coupling. The learned potential PET-OMat-S 1.0 proposed starting structures, and gives none of the values. r²SCAN relaxed them with quicker settings: a 2×2×2 k-mesh, a smearing of 0.2 eV, coarser grids, larger cores for a host's late metals, and plane waves that fade out around 390 eV. r²SCAN's energies are single points at those structures, on a 6×6×5 mesh (interpolated from a coarser one) with that cutoff at 390 eV and a search for lower electronic and magnetic states, and are extrapolated from a smearing of 0.1 eV to none. PBEsol, RPBE and optB86b-vdW gave single points on the coarse mesh, with spin only where r²SCAN has moments and with those structures stretched to each one's own lattice, and take r²SCAN's correction for the mesh.", "search": "The potential found 6 forms and tried 27 paths between them. r²SCAN then made 7 relaxations, screened the saddles that could matter by single points, and made 5 climbing-image elastic bands, from bent starts. No saddle's vibrations were calculated. The search lets the guest push out a host atom that stays near, but adds no other defect to the ideal crystal. This is diffusion through the perfect lattice, while in a real film grain boundaries are often much faster.", "definitions": "The migration barrier is the highest saddle of the lowest path found on which the guest can travel without end, over the defect's lowest form. The highest saddle over the guest's own element is the solution energy plus the barrier. The guest comes from hexagonal close-packed Be. A relaxation volume is by how much the defect would swell the crystal at a fixed shape (which the bulk modulus also assumes), and directions are on the conventional cell's three axes.", "known_errors": "Interstitials' barriers in compounds haven't been checked against measurements. In tests, a final mesh 1.6 times as dense moved 9 barriers by 0.01 eV on average (0.4% of their size, and 0.03 eV at most), and 21 vacancies' formation energies by 0.03 eV on average (1.4% of their size, and 0.13 eV at most). Cells of twice the size moved 14 barriers by 0.09 eV on average (3.0% of their size, and 0.39 eV at most), and 12 vacancies' formation energies by 0.07 eV on average (2.3% of their size, and 0.29 eV at most). VASP in our DFT code's place moved 7 barriers by 0.01 eV on average (0.3% of their size, and 0.02 eV at most), and 4 vacancies' formation energies by 0.01 eV on average (0.3% of their size, and 0.02 eV at most). The search can miss a lower path or form. Of 53 routes that a test searched again, twice as hard and with other potentials, 4 ended with a saddle or a resting form over 0.1 eV lower, and 2 with one that much higher, by up to 23% of the barrier. ", "host": {"name": "TiSi₂", "structure": "the C54 phase", "space_group": "Fddd (70)", "r²SCAN lattice constants, Å": [4.779, 8.227, 8.523], "r²SCAN bulk modulus, GPa": 151, "supercell": "96 sites, at least 11.85 Å from their images", "formation energy, eV per atom": {"r²SCAN": -0.53, "PBEsol": -0.67, "RPBE": -0.52, "optB86b-vdW": -0.55}, "r²SCAN mean Bader charges, e": {"Ti": 1.25, "Si": -0.62}, "r²SCAN chemical potentials, in eV from the pure elements'": {"Ti-rich": {"Ti": 0.0, "Si": -0.79}, "Si-rich": {"Ti": -1.59, "Si": 0.0}}}, "values": {"migration barrier, eV": {"r²SCAN": 1.38, "PBEsol": 1.46, "RPBE": 1.33, "optB86b-vdW": 1.36}, "solution energy, eV": {"r²SCAN": 0.9, "PBEsol": 0.99, "RPBE": 0.91, "optB86b-vdW": 0.89}, "highest saddle over the guest's own element, eV": {"r²SCAN": 2.28, "PBEsol": 2.45, "RPBE": 2.24, "optB86b-vdW": 2.25}, "directions": "That barrier is for travel along [1 1 0] or any equivalent.", "migration barrier in all three dimensions, eV": {"r²SCAN": 1.67, "PBEsol": 1.62, "RPBE": 1.54, "optB86b-vdW": 1.56}, "agreement": "r²SCAN, PBEsol, RPBE and optB86b-vdW put the migration barrier from 1.33 to 1.46 eV, a spread of 9% of r²SCAN's value."}, "rates": {"about": "Each is log₁₀ of a rate in s⁻¹, as ν exp(−E/kT) with that functional's energy. ν is 11 THz, the frequency in a sine-shaped well of the limiting hop's r²SCAN height, length and mass. That leaves out the entropy and the number of equivalent hops, which can add two or more decades, and an error of 0.1 eV is 0.75 decades at 400 °C.", "one interstitial's passages over the highest saddle": {"100 °C": {"r²SCAN": -5.6, "PBEsol": -6.6, "RPBE": -4.9, "optB86b-vdW": -5.3}, "400 °C": {"r²SCAN": 2.7, "PBEsol": 2.2, "RPBE": 3.1, "optB86b-vdW": 2.9}, "800 °C": {"r²SCAN": 6.6, "PBEsol": 6.2, "RPBE": 6.8, "optB86b-vdW": 6.7}}}, "the lowest form, in r²SCAN": {"form": "The guest lies off the sites, 1.64 Å from the nearest.", "guest's nearest atoms' distances, Å": {"Si": [2.03, 2.03, 2.11, 2.11], "Ti": [2.5, 2.5]}, "guest's Bader charge, e": 1.32, "guest's Bader volume, Å³": 2.5, "guest's moment, μB": 0.0, "relaxation volume, Å³": 9.2, "atoms around the guest (x y z from it, Å)": "Si -1.49 -0.88 1.06; Si 1.48 0.89 1.06; Si 0.08 -1.55 -1.42; Si -0.08 1.55 -1.42; Ti 1.18 -2.03 0.86; Ti -1.18 2.03 0.86; Ti 2.35 0.00 -1.24; Ti -2.35 0.00 -1.24; Ti 0.00 0.00 2.95"}, "the highest saddle, in r²SCAN": {"on a hop in which": "the guest moves 2.41 Å", "guest's nearest atoms' distances, Å": {"Si": [2.07, 2.17, 2.21, 2.67], "Ti": [2.38, 2.64]}, "guest's moment, μB": 0.0, "relaxation volume, Å³": 13.3, "atoms around the guest (x y z from it, Å)": "Si 1.22 -1.40 0.92; Si -1.06 -0.07 -1.90; Si 0.20 2.18 0.32; Ti -2.25 0.73 0.27; Ti 1.38 -1.36 -1.80; Si 1.36 1.38 -1.84; Ti 2.61 0.70 0.29; Ti -0.96 -1.35 2.39; Si -0.98 1.37 2.40; Si -2.14 -2.02 0.26; Si 1.51 0.20 2.58; Si -0.99 -2.72 -1.84; Ti -1.00 2.73 -1.86"}, "path": {"about": "Energies here are r²SCAN's with the quicker settings, over form A, which is the lowest with the final ones. These hops can be repeated without end, and each round advances the guest by 2.38 Å along [1 1 0] on average.", "forms": {"A": {"energy, eV": 0.0, "form": "The guest lies off the sites, 1.64 Å from the nearest."}}, "hops": [{"from": "A", "to": "A", "in which": "the guest moves 2.41 Å", "top, eV": 1.34}]}, "run_times": ["r²SCAN relaxation of the perfect supercell, in our DFT code (96 atoms): 31 s on 16 vCPUs (AMD EPYC).", "r²SCAN single points at the full cutoff, on the fine mesh with a search for lower electronic states, and on the coarse mesh, in our DFT code (96 atoms): 373 s on 16 vCPUs (AMD EPYC).", "single points in PBEsol, RPBE, optB86b-vdW, in our DFT code (96 atoms): 50 s on 8 vCPUs (AMD EPYC).", "relaxations of a reference crystal or molecule in each functional, in our DFT code, 8 runs (2 to 8 atoms): 5 to 85 s each on 8 vCPUs (AMD EPYC).", "a search for forms and paths with the learned potential PET-OMat-S 1.0, which only proposes structures (97 atoms): 536 s on 8 vCPUs (Intel Xeon).", "a stretch of the search for the lowest path, which is many r²SCAN relaxations and elastic bands, in our DFT code (97 atoms): 89 s on one H100.", "r²SCAN single points at the full cutoff, on the fine mesh with a search for lower electronic states, and on the coarse mesh, in our DFT code, 3 runs (97 atoms): 23 to 32 s each on one H100.", "single points in PBEsol, RPBE, optB86b-vdW, in our DFT code (97 atoms): 21 s on one H100."]}